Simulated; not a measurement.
{"series": "Adsorption of EtCOOH on H-ended (100) faces", "what_changes": "the semiconductor", "about": "These values are gathered from the members' own records, and the series may have further members that aren't given here. A pair of members is compared in the methods that have both. The methods disagree on it if two put it in opposite orders, each by more than any stated margin, and it's otherwise too close to tell if one is within that margin. Signs are counted likewise. A percentage is null where the mean size is within the margin. Agreement between methods doesn't show that they're right.", "quantities": [{"quantity": "adsorption energy, in eV", "methods_and_checks": ["Plane-wave PAW DFT, with one adsorbate in a periodic slab's cell. A learned potential proposed the poses, r²SCAN+rVV10 relaxed the best, and the other functionals took its lowest structure, which they relaxed again on metals and left as it was elsewhere, so another form may be lower in them. Each value is for the lowest structure found in which the adsorbate stays whole, counted from the clean slab and the free adsorbate, and is negative for binding. A member that reacted in every start, or in effect in its lowest structure, is missing. Reactions weren't searched for and no barrier was calculated, so a member with no remark on a lower product may be only metastable too. Members can also differ in their cell, as each one's coverage shows, and unlike surfaces in their slab's thickness and in how fully they're ended."], "members": [{"member": "diamond(100)-(2×1), with one H on each dimer atom", "note": "1.0 per nm²; no bond to the surface; its class is unchecked against measurements", "r²SCAN+rVV10": -0.38, "rev-vdW-DF2": -0.31, "RPBE-D3": -0.34, "HSE06-D3": -0.35, "ωB97M-V": -0.44}, {"member": "Si(100)-(2×1), with one H on each dimer atom", "note": "0.8 per nm²; no bond to the surface; the search also met a lower product of a reaction, at -0.67 eV in r²SCAN+rVV10; its class is unchecked against measurements", "r²SCAN+rVV10": -0.36, "rev-vdW-DF2": -0.34, "RPBE-D3": -0.28, "HSE06-D3": -0.39, "ωB97M-V": -0.44}, {"member": "Si₀.₅Ge₀.₅(100)-(2×1), with one H on each dimer atom", "note": "0.8 per nm²; no bond to the surface; the search also met a lower product of a reaction, at -1.16 eV in r²SCAN+rVV10; its class is unchecked against measurements", "r²SCAN+rVV10": -0.38, "rev-vdW-DF2": -0.32, "RPBE-D3": -0.26, "HSE06-D3": -0.4, "ωB97M-V": -0.48}], "agreement": {"margin": 0.05, "all methods": {"on_each_member's_sign": {"agree": 3, "disagree": 0}, "on_each_pair's_order": {"agree": 0, "disagree": 0, "too_close_to_tell": 3}}, "rev-vdW-DF2 against r²SCAN+rVV10": {"on_each_member's_sign": {"agree": 3, "disagree": 0}, "on_each_pair's_order": {"agree": 0, "disagree": 0, "too_close_to_tell": 3}, "mean_difference": 0.05, "mean_absolute_difference_as_percent_of_the_mean_size": 13.4, "mean_absolute_difference_in_changes_between_members_as_percent_of_their_mean_size": null}, "RPBE-D3 against r²SCAN+rVV10": {"on_each_member's_sign": {"agree": 3, "disagree": 0}, "on_each_pair's_order": {"agree": 0, "disagree": 0, "too_close_to_tell": 3}, "mean_difference": 0.08, "mean_absolute_difference_as_percent_of_the_mean_size": 21.4, "mean_absolute_difference_in_changes_between_members_as_percent_of_their_mean_size": null}, "HSE06-D3 against r²SCAN+rVV10": {"on_each_member's_sign": {"agree": 3, "disagree": 0}, "on_each_pair's_order": {"agree": 0, "disagree": 0, "too_close_to_tell": 3}, "mean_difference": -0.00667, "mean_absolute_difference_as_percent_of_the_mean_size": 7.1, "mean_absolute_difference_in_changes_between_members_as_percent_of_their_mean_size": null}, "ωB97M-V against r²SCAN+rVV10": {"on_each_member's_sign": {"agree": 3, "disagree": 0}, "on_each_pair's_order": {"agree": 0, "disagree": 0, "too_close_to_tell": 3}, "mean_difference": -0.08, "mean_absolute_difference_as_percent_of_the_mean_size": 21.4, "mean_absolute_difference_in_changes_between_members_as_percent_of_their_mean_size": null}}}]}